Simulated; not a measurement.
{"material": "Pm-3m RuAl(110) on P3₂21 SiO₂(01-11)", "family": "metals on semiconductors and insulators", "design": {"substrate": "SiO2", "film": "RuAl", "fit": 1}, "method": "One abrupt interface between two stoichiometric slabs in vacuum, at 0 K, with the film strained to the substrate. Indices are on the axes of each space group's standard setting. Each crystal was relaxed beforehand in r²SCAN+rVV10 in VASP. The learned potential PET-MAD ranked its faces and endings, and with D3 chose the arrangement, and but for magnetic metals and some other magnets set the film's thinning and inner displacements and each slab's far face, which DFT holds as they are. r²SCAN+rVV10 in our DFT code (PAW, 480 eV, dipole correction) relaxed up to 6 Å on each side of the interface, and the same atoms of each slab alone, for up to three pairs of endings. The values are those of the pair with the highest work of separation less the cost of its two cuts, which is the potential's less what the bare slabs gain in DFT. That pair's bare substrate is then looked up in a table, made once beforehand, of the slabs that this library's calculations relaxed for the same cut of that face. The lowest in the same cell and on the same k-mesh is taken, unless one on another mesh, or in a smaller cell that tiles this one, is clearly lower. Any with more paired anions is passed over. The table's slab is run as it stands, in this cell and on this k-mesh, and here it's 0.73 J/m² lower than the search's own. So the work of separation, the substrate's bare levels and the dipole are that slab's. The bare film is the search's own, and may not be its lowest. The field that carries the joined cell's band edges to the interface is still fitted with the search's own slab. Band edges are those of the unstrained bulk crystals in HSE06, plus any spin–orbit shift, lined up by the atoms' potentials in each slab's middle, and followed to the interface along any field there.", "check_against_measurements": {"summary": "The barriers were compared with published measurements on 249 pairs, whatever face was measured and with a pair's two barriers related by its measured gap, and were 0.45 eV off for electrons and 0.53 for holes (root mean square), with the largest misses on wide gaps. Their differences between two substrates under one metal beat predicting none, though for electrons only narrowly without the gaps of over 5 eV, but those between two metals on one substrate didn't: they were 0.44 eV off against 0.38, though 70% of those measured at 0.2 eV or more had the right sign. The works were compared with those of 62 pairs, mostly from liquid drops on ceramics or glass and then raised by 28% (the median by which the solid metals' calculated surface energies exceed their liquids' measured surface tensions), and were 0.76 J/m² too high on average, most of all on nitrides, SiC and diamond, and their differences were worse than predicting none (1.04 against 0.54 J/m²). The dipole is unchecked. Where two metals' barriers were calculated to differ by 0.65 eV or more, the measured difference was typically a third of that, so a ranking of metals is the calculation's, and may not hold in real contacts. The 25 electron barriers that were calculated at 0.6 eV or less, with 1.5 eV or more for holes, were 0.5 eV too low on average. About a fifth of the library was added after this comparison: most of its magnets, ordered alloys and semimetals, every crystal of over 24 atoms, and those with Pr, Nd or a noble gas. Eleven electron barriers with those metals, seven of them Cr's, were then 0.77 eV off, or 0.43 without Cr on BN, which was 2.2 eV too low. Three more were stopped unfinished.", "properties": {"electron barrier": {"bar": "missed, with an error in a change of substrate of 0.63 eV, against a bar of 0.40 and 1.31 for predicting no change", "least_change_taken_as_resolved": "0.65 eV"}, "hole barrier": {"bar": "missed, with an error in a change of substrate of 0.80 eV, against a bar of 0.40 and 1.71 for predicting no change", "least_change_taken_as_resolved": "0.8 eV"}}, "failed": {"a barrier's change between two metals on one substrate": "an error of 0.44 eV, against a bar of 0.40 and 0.38 for predicting no change", "work of separation": "an error in a change of 1.04 J/m², against a bar of 0.45 and 0.54 for predicting no change"}}, "known_limit": "Against measurements of liquid metals on crystals with a gap, this method's works of separation did worse than predicting no change. They are those of ideal, clean faces, and can be many times the measured ones, above all on diamond, SiC and nitrides.", "warnings": ["Nothing tests how far the two crystals would react in time, or whether this interface could be grown. Other faces, endings or oxygen contents can give very different values."], "caution": "Some of these results are doubtful; see the notes after them.", "substrate": {"formula": "SiO2", "space_group": "P3_221", "lattice_lengths_A": [4.874, 4.874, 5.383], "face": "(01-11)", "cells_in_the_ending": 1, "outer_planes_before_relaxing": "O, SiO at 0.9 Å, SiO₂ at 1.3 Å, SiO at 1.7 Å", "on_the_relaxed_bare_face": "each element's outermost atom lies at a depth of 0.0 Å for O and 0.9 Å for Si", "hse06_gap_eV": 7.86, "r2scan_rvv10_gap_without_spin_orbit_coupling_eV": 6.59, "spin_orbit_coupling_included": false, "bare_ionisation_energy_eV": 9.21, "bare_electron_affinity_eV": 1.35}, "film": {"formula": "RuAl", "space_group": "Pm-3m", "lattice_lengths_A": [2.979, 2.979, 2.979], "face": "(110)", "cells_in_the_ending": 1, "outer_planes_before_relaxing": "RuAl, RuAl at 2.1 Å", "on_the_relaxed_bare_face": "each element's outermost atom lies at a depth of 0.0 Å for Ru and 0.0 Å for Al", "note": "The lattice lengths are the unstrained crystal's, and the bare levels the strained film's.", "bare_work_function_eV": 4.83}, "fit": "8 cells of RuAl(110) on 3 of SiO₂(01-11), with [1-12] along [1-213], in 100.0 Å² and 258 atoms; the film is strained by +0.2% and −0.6% in the plane and +0.3% along its normal", "values": {"electron_barrier_eV": 3.44, "hole_barrier_eV": 4.42, "work_of_separation_J_per_m2": 1.35, "shortest_distance_across_A": 1.86, "interface_dipole_eV": 0.04}, "standard_errors": {"electron_barrier_eV": 0.13, "hole_barrier_eV": 0.13, "interface_dipole_eV": 0.13}, "definitions": {"electron_barrier_eV": "The substrate's conduction edge less the Fermi level.", "hole_barrier_eV": "The Fermi level less the substrate's valence edge.", "work_of_separation_J_per_m2": "The energy to part the interface into two relaxed slabs, with the film still strained.", "shortest_distance_across_A": "The shortest distance between an atom of the substrate and one of the film.", "interface_dipole_eV": "How far joining raises the film's levels against the substrate's, from where a common vacuum level puts them.", "standard_errors": "Rough allowances for tied endings, a field in a slab, charge in r²SCAN's bands or a semimetal's gap on the k-mesh. They aren't statistical, and leave out the method's own error."}, "search": ["the learned potential PET-MAD, with D3's dispersion, relaxed 32 placings, and has a work of separation of 2.24 J/m² for this one, against its own bare slabs", "SiO₂ ends, before relaxing and in one cell of its face, in O, SiO at 0.9 Å, SiO₂ at 1.3 Å, SiO at 1.7 Å", "RuAl ends, before relaxing and in one cell of its face, in RuAl, RuAl at 2.1 Å"], "other_endings": [], "bonding": "shortest distance across 1.86 Å (Al–O, the film's atom first); contacts within 1.17 times their covalent radii and 0.7 Å of both atoms' shortest: Al–O 4.0 per nm² at 1.86–2.11 Å, Ru–O 5.0 per nm² at 2.16–2.46 Å, Ru–Si 5.0 per nm² at 2.41–2.93 Å, Al–Si 1.0 per nm² at 2.70 Å", "structure": {"cell_A": [[-2.437, 6.84, 0.0], [-12.185, -6.84, 0.0], [0.0, 0.0, 44.8]], "symbols": "O Si O O Si O O Si O O Si O O Si O O Si O O Si O O Si O O Si O O Si O O Si O O Si O O Si O O Si O O Si O O Si O O Si O O Si O O Si O O Si O O Si O O Si O O Si O O Si O O Si O O Si O O Si O O Si O O Si O O Si O O Si O O Si O O Si O O Si O O Si O O Si O O Si O O Si O O Si O O Si O O Si O O Si O O Si O O Si O O Si O O Si O O Si O O Si O O Si O O Si O O Si O O Si O O Si O O Si O Ru Al Ru Al Ru Al Ru Al Ru Al Ru Al Ru Al Ru Al Ru Al Ru Al Ru Al Ru Al Ru Al Ru Al Ru Al Ru Al Ru Al Ru Al Ru Al Ru Al Ru Al Ru Al Ru Al Ru Al Ru Al Ru Al Ru Al Ru Al Ru Al Ru Al Ru Al Ru Al Ru Al Ru Al Ru Al Ru Al Ru Al Ru Al Ru Al Ru Al Ru Al Ru Al Ru Al Ru Al Ru Al Ru Al Ru Al Ru Al", "substrate_atoms": 162, "positions_from_the_learned_potential_A": [[-3.77, -1.36, 6.93], [-5.94, 0.56, 8.9], [-7.94, 3.47, 7.73], [-4.99, 1.62, 8.19], [-4.58, -2.02, 8.04], [-7.45, 0.99, 8.74], [-3.23, 5.86, 8.83], [-8.44, 2.27, 8.61], [-6.17, 4.31, 9.4], [-8.65, 2.71, 10.17], [-6.15, 4.7, 10.93], [-5.6, 0.84, 10.84], [-2.73, -0.87, 11.21], [-4.7, 2.24, 11.36], [-5.13, -1.7, 11.57], [-5.73, 3.39, 11.79], [-1.28, -0.51, 11.78], [-8.64, 1.92, 12.62], [-1.33, -0.19, 13.36], [-8.62, 2.18, 14.22], [-3.2, -1.73, 14.36], [-7.66, 3.44, 14.54], [-2.26, -0.44, 14.65], [-5.22, 2.52, 14.77], [-8.07, 0.85, 14.94], [-6.18, 3.78, 15.09], [-1.33, -0.68, 15.94], [-6.2, 4.04, 16.68], [-1.31, -0.42, 17.54], [-8.07, 2.51, 17.69], [-5.22, 0.84, 17.86], [-7.14, 3.8, 17.97], [-2.78, -0.09, 18.09], [-3.2, 5.08, 18.26], [-8.62, 1.18, 18.41], [-6.2, 3.55, 19.26], [-8.64, 1.44, 20.0], [-6.19, 3.79, 20.85], [-0.82, -0.1, 20.98], [-5.26, 5.06, 21.2], [-4.66, 1.22, 21.34], [-5.25, -2.75, 21.35], [-5.64, 2.47, 21.58], [-3.77, 5.4, 21.71], [-8.72, 0.92, 22.58], [-3.83, 5.66, 23.32], [-8.59, 1.11, 24.16], [-5.88, 4.24, 24.32], [-7.6, 2.35, 24.46], [-4.8, 5.43, 24.57], [-5.08, 1.79, 24.96], [-3.11, 0.01, 24.98], [-6.31, 2.95, 25.26], [-4.04, 4.97, 25.91], [-13.51, -1.36, 6.93], [-1.07, 0.56, 8.9], [-3.07, 3.47, 7.73], [-12.3, -5.22, 8.19], [-2.14, 4.82, 8.04], [-2.57, 0.99, 8.74], [-10.54, -0.98, 8.83], [-3.56, 2.27, 8.61], [-13.48, -2.53, 9.4], [-3.77, 2.71, 10.17], [-13.46, -2.14, 10.93], [-0.72, 0.84, 10.84], [-12.47, -0.87, 11.21], [-12.01, -4.6, 11.36], [-2.69, 5.14, 11.57], [-13.04, -3.45, 11.79], [-11.03, -0.51, 11.78], [-3.77, 1.92, 12.62], [-11.08, -0.19, 13.36], [-3.74, 2.18, 14.22], [-12.95, -1.73, 14.36], [-2.78, 3.44, 14.54], [-12.01, -0.44, 14.65], [-12.53, -4.32, 14.77], [-3.2, 0.85, 14.94], [-13.49, -3.06, 15.09], [-11.08, -0.68, 15.94], [-13.51, -2.8, 16.68], [-11.05, -0.42, 17.54], [-3.2, 2.51, 17.69], [-0.35, 0.84, 17.86], [-2.26, 3.8, 17.97], [-12.53, -0.09, 18.09], [-10.51, -1.76, 18.26], [-3.74, 1.18, 18.41], [-1.33, 3.55, 19.26], [-3.77, 1.44, 20.0], [-13.49, -3.03, 20.86], [-10.57, -0.05, 20.95], [-12.53, -1.78, 21.23], [-12.05, -5.66, 21.25], [-2.79, 4.16, 21.41], [-12.97, -4.38, 21.57], [-11.04, -1.39, 21.7], [-3.75, 1.12, 22.7], [-10.96, -1.07, 23.3], [-3.63, 1.41, 24.28], [-12.71, -2.75, 24.2], [-2.6, 2.6, 24.63], [-11.92, -1.4, 24.55], [-12.45, -5.32, 24.74], [-12.96, -0.18, 24.83], [-1.07, 2.9, 25.2], [-11.18, -1.46, 26.02], [-8.64, -1.36, 6.93], [-10.82, 0.56, 8.9], [-10.38, -3.37, 7.73], [-9.86, 1.62, 8.19], [-9.45, -2.02, 8.04], [-12.32, 0.99, 8.74], [-5.67, -0.98, 8.83], [-10.88, -4.57, 8.61], [-8.6, -2.53, 9.4], [-11.08, -4.13, 10.17], [-8.59, -2.14, 10.93], [-10.47, 0.84, 10.84], [-7.6, -0.87, 11.21], [-9.58, 2.24, 11.36], [-10.01, -1.7, 11.57], [-8.17, -3.45, 11.79], [-6.15, -0.51, 11.78], [-11.08, -4.92, 12.62], [-6.2, -0.19, 13.36], [-11.05, -4.66, 14.22], [-8.07, -1.73, 14.36], [-10.09, -3.4, 14.54], [-7.14, -0.44, 14.65], [-10.09, 2.52, 14.77], [-12.95, 0.85, 14.94], [-8.62, -3.06, 15.09], [-6.2, -0.68, 15.94], [-8.64, -2.8, 16.68], [-6.18, -0.42, 17.54], [-10.51, -4.33, 17.69], [-10.09, 0.84, 17.86], [-9.57, -3.04, 17.97], [-7.66, -0.09, 18.09], [-5.64, -1.76, 18.26], [-11.05, -5.66, 18.41], [-8.64, -3.29, 19.26], [-11.08, -5.4, 20.0], [-8.6, -2.99, 20.85], [-5.54, -0.12, 21.14], [-7.64, -1.73, 21.17], [-9.61, 1.22, 21.27], [-10.08, -2.65, 21.39], [-8.06, -4.32, 21.59], [-6.15, -1.48, 21.74], [-11.11, -5.97, 22.52], [-6.15, -1.39, 23.35], [-11.01, -5.66, 24.09], [-7.88, -2.89, 24.74], [-9.94, -4.46, 24.29], [-7.01, -1.53, 24.69], [-10.01, 1.35, 24.94], [-8.01, -0.26, 24.79], [-8.66, -4.25, 25.3], [-5.93, -1.39, 25.94], [-11.2, -1.32, 37.87], [-13.64, -2.17, 37.84], [-12.42, -3.03, 35.76], [-12.42, -0.46, 35.8], [-11.2, -1.31, 33.69], [-13.64, -2.17, 33.68], [-12.43, -3.02, 31.58], [-12.43, -0.46, 31.59], [-11.21, -1.31, 29.48], [-13.65, -2.15, 29.46], [-12.51, -3.08, 27.32], [-12.41, -0.42, 27.43], [-3.89, 3.81, 37.87], [-6.33, 2.96, 37.84], [-5.11, 2.1, 35.76], [-5.11, 4.67, 35.8], [-3.89, 3.82, 33.69], [-6.33, 2.96, 33.68], [-5.1, 2.11, 31.57], [-5.12, 4.67, 31.57], [-3.91, 3.82, 29.45], [-6.32, 2.95, 29.43], [-5.15, 2.05, 27.25], [-5.11, 4.61, 27.4], [-13.64, 0.39, 37.87], [-1.46, -0.46, 37.84], [-2.68, 5.52, 35.76], [-12.42, -5.59, 35.8], [-13.64, 0.4, 33.69], [-1.46, -0.46, 33.68], [-2.68, 5.52, 31.57], [-12.43, -5.59, 31.59], [-13.63, 0.42, 29.49], [-1.46, -0.45, 29.44], [-2.64, 5.64, 27.38], [-12.4, -5.55, 27.47], [-8.77, 2.1, 37.87], [-11.21, 1.25, 37.84], [-9.99, 0.39, 35.76], [-7.55, -3.88, 35.8], [-8.77, 2.11, 33.69], [-11.2, 1.25, 33.68], [-9.99, 0.4, 31.59], [-7.55, -3.87, 31.61], [-8.74, 2.09, 29.55], [-11.2, 1.24, 29.47], [-9.96, 0.43, 27.36], [-7.51, -3.91, 27.64], [-3.89, -1.32, 37.87], [-6.33, -2.17, 37.84], [-7.55, 3.81, 35.76], [-5.11, -0.46, 35.8], [-3.89, -1.31, 33.69], [-6.33, -2.17, 33.68], [-7.53, 3.81, 31.58], [-5.1, -0.47, 31.58], [-3.9, -1.33, 29.44], [-6.32, -2.18, 29.53], [-7.58, 3.78, 27.23], [-5.11, -0.45, 27.37], [-1.46, 2.1, 37.87], [-3.89, 1.25, 37.84], [-2.68, 0.39, 35.76], [-2.68, 2.96, 35.8], [-1.46, 2.11, 33.69], [-3.89, 1.25, 33.68], [-2.68, 0.39, 31.57], [-2.68, 2.96, 31.58], [-1.46, 2.11, 29.5], [-3.89, 1.25, 29.45], [-2.7, 0.43, 27.35], [-2.69, 2.93, 27.48], [-8.77, -3.03, 37.87], [-11.21, -3.88, 37.84], [-9.99, -4.74, 35.76], [-9.99, -2.17, 35.8], [-8.77, -3.02, 33.69], [-11.2, -3.88, 33.68], [-9.99, -4.74, 31.58], [-10.0, -2.16, 31.61], [-8.8, -3.02, 29.55], [-11.23, -3.86, 29.48], [-9.86, -4.64, 27.33], [-10.01, -2.15, 27.41], [-6.33, 0.39, 37.87], [-8.77, -0.46, 37.84], [-7.55, -1.32, 35.76], [-7.55, 1.25, 35.8], [-6.33, 0.4, 33.69], [-8.77, -0.46, 33.68], [-7.55, -1.31, 31.59], [-7.53, 1.24, 31.61], [-6.3, 0.38, 29.5], [-8.79, -0.46, 29.49], [-7.54, -1.41, 27.5], [-7.56, 1.22, 27.54]], "relaxed_positions_A": [[-3.77, -1.36, 6.93], [-5.94, 0.56, 8.9], [-7.94, 3.47, 7.73], [-4.99, 1.62, 8.19], [-4.58, -2.02, 8.04], [-7.45, 0.99, 8.74], [-3.23, 5.86, 8.83], [-8.44, 2.27, 8.61], [-6.17, 4.31, 9.4], [-8.65, 2.71, 10.17], [-6.15, 4.7, 10.93], [-5.6, 0.84, 10.84], [-2.73, -0.87, 11.21], [-4.7, 2.24, 11.36], [-5.13, -1.7, 11.57], [-5.73, 3.39, 11.79], [-1.28, -0.51, 11.78], [-8.64, 1.92, 12.62], [-1.33, -0.19, 13.36], [-8.62, 2.18, 14.22], [-3.2, -1.73, 14.36], [-7.66, 3.44, 14.54], [-2.26, -0.44, 14.65], [-5.22, 2.52, 14.77], [-8.07, 0.85, 14.94], [-6.18, 3.78, 15.09], [-1.33, -0.68, 15.94], [-6.2, 4.04, 16.68], [-1.31, -0.42, 17.54], [-8.07, 2.51, 17.69], [-5.22, 0.84, 17.86], [-7.14, 3.8, 17.97], [-2.78, -0.09, 18.09], [-3.2, 5.08, 18.26], [-8.62, 1.18, 18.41], [-6.2, 3.55, 19.26], [-8.64, 1.44, 20.0], [-6.2, 3.8, 20.86], [-0.82, -0.11, 20.98], [-5.26, 5.07, 21.18], [-4.66, 1.23, 21.35], [-5.26, -2.74, 21.34], [-5.65, 2.47, 21.57], [-3.78, 5.41, 21.73], [-8.73, 0.84, 22.53], [-3.86, 5.67, 23.33], [-8.6, 1.11, 24.11], [-5.92, 4.28, 24.3], [-7.56, 2.33, 24.28], [-4.85, 5.46, 24.59], [-5.09, 1.87, 24.98], [-3.14, 0.05, 24.97], [-6.39, 2.97, 25.23], [-4.1, 5.0, 25.94], [-13.51, -1.36, 6.93], [-1.07, 0.56, 8.9], [-3.07, 3.47, 7.73], [-12.3, -5.22, 8.19], [-2.14, 4.82, 8.04], [-2.57, 0.99, 8.74], [-10.54, -0.98, 8.83], [-3.56, 2.27, 8.61], [-13.48, -2.53, 9.4], [-3.77, 2.71, 10.17], [-13.46, -2.14, 10.93], [-0.72, 0.84, 10.84], [-12.47, -0.87, 11.21], [-12.01, -4.6, 11.36], [-2.69, 5.14, 11.57], [-13.04, -3.45, 11.79], [-11.03, -0.51, 11.78], [-3.77, 1.92, 12.62], [-11.08, -0.19, 13.36], [-3.74, 2.18, 14.22], [-12.95, -1.73, 14.36], [-2.78, 3.44, 14.54], [-12.01, -0.44, 14.65], [-12.53, -4.32, 14.77], [-3.2, 0.85, 14.94], [-13.49, -3.06, 15.09], [-11.08, -0.68, 15.94], [-13.51, -2.8, 16.68], [-11.05, -0.42, 17.54], [-3.2, 2.51, 17.69], [-0.35, 0.84, 17.86], [-2.26, 3.8, 17.97], [-12.53, -0.09, 18.09], [-10.51, -1.76, 18.26], [-3.74, 1.18, 18.41], [-1.33, 3.55, 19.26], [-3.77, 1.44, 20.0], [-13.5, -3.03, 20.87], [-10.6, -0.06, 20.91], [-12.54, -1.78, 21.22], [-12.05, -5.67, 21.26], [-2.8, 4.16, 21.41], [-12.98, -4.39, 21.56], [-11.05, -1.39, 21.71], [-3.77, 1.15, 22.7], [-10.96, -1.08, 23.3], [-3.66, 1.46, 24.3], [-12.73, -2.72, 24.2], [-2.6, 2.62, 24.64], [-11.93, -1.38, 24.56], [-12.46, -5.28, 24.63], [-12.95, -0.15, 24.79], [-1.05, 2.91, 25.2], [-11.21, -1.46, 26.05], [-8.64, -1.36, 6.93], [-10.82, 0.56, 8.9], [-10.38, -3.37, 7.73], [-9.86, 1.62, 8.19], [-9.45, -2.02, 8.04], [-12.32, 0.99, 8.74], [-5.67, -0.98, 8.83], [-10.88, -4.57, 8.61], [-8.6, -2.53, 9.4], [-11.08, -4.13, 10.17], [-8.59, -2.14, 10.93], [-10.47, 0.84, 10.84], [-7.6, -0.87, 11.21], [-9.58, 2.24, 11.36], [-10.01, -1.7, 11.57], [-8.17, -3.45, 11.79], [-6.15, -0.51, 11.78], [-11.08, -4.92, 12.62], [-6.2, -0.19, 13.36], [-11.05, -4.66, 14.22], [-8.07, -1.73, 14.36], [-10.09, -3.4, 14.54], [-7.14, -0.44, 14.65], [-10.09, 2.52, 14.77], [-12.95, 0.85, 14.94], [-8.62, -3.06, 15.09], [-6.2, -0.68, 15.94], [-8.64, -2.8, 16.68], [-6.18, -0.42, 17.54], [-10.51, -4.33, 17.69], [-10.09, 0.84, 17.86], [-9.57, -3.04, 17.97], [-7.66, -0.09, 18.09], [-5.64, -1.76, 18.26], [-11.05, -5.66, 18.41], [-8.64, -3.29, 19.26], [-11.08, -5.4, 20.0], [-8.61, -2.99, 20.85], [-5.54, -0.11, 21.14], [-7.65, -1.72, 21.16], [-9.63, 1.19, 21.26], [-10.09, -2.64, 21.38], [-8.06, -4.33, 21.57], [-6.16, -1.47, 21.75], [-11.08, -5.98, 22.49], [-6.17, -1.38, 23.36], [-11.0, -5.63, 24.05], [-7.89, -2.88, 24.74], [-9.93, -4.43, 24.23], [-7.03, -1.51, 24.71], [-10.02, 1.39, 24.83], [-8.03, -0.25, 24.77], [-8.67, -4.25, 25.28], [-5.96, -1.38, 25.96], [-11.17, -1.33, 37.95], [-13.6, -2.18, 37.92], [-12.39, -3.03, 35.84], [-12.39, -0.47, 35.87], [-11.17, -1.32, 33.77], [-13.6, -2.18, 33.75], [-12.39, -3.03, 31.64], [-12.39, -0.47, 31.64], [-11.16, -1.32, 29.51], [-13.6, -2.16, 29.52], [-12.49, -3.12, 27.35], [-12.38, -0.44, 27.47], [-3.86, 3.8, 37.95], [-6.29, 2.95, 37.92], [-5.07, 2.1, 35.84], [-5.07, 4.66, 35.87], [-3.85, 3.81, 33.77], [-6.29, 2.95, 33.75], [-5.07, 2.1, 31.64], [-5.08, 4.67, 31.64], [-3.87, 3.83, 29.53], [-6.28, 2.94, 29.48], [-5.08, 2.01, 27.34], [-5.09, 4.56, 27.46], [-13.6, 0.38, 37.95], [-1.42, -0.47, 37.92], [-2.64, 5.52, 35.84], [-12.39, -5.6, 35.87], [-13.6, 0.39, 33.77], [-1.42, -0.47, 33.75], [-2.65, 5.51, 31.64], [-12.38, -5.6, 31.65], [-13.59, 0.4, 29.53], [-1.41, -0.45, 29.5], [-2.62, 5.59, 27.41], [-12.37, -5.58, 27.52], [-8.73, 2.09, 37.95], [-11.17, 1.24, 37.92], [-9.95, 0.39, 35.84], [-7.51, -3.89, 35.87], [-8.73, 2.1, 33.77], [-11.17, 1.24, 33.75], [-9.96, 0.39, 31.66], [-7.51, -3.88, 31.67], [-8.7, 2.08, 29.62], [-11.16, 1.24, 29.53], [-9.89, 0.41, 27.46], [-7.47, -3.94, 27.68], [-3.86, -1.33, 37.95], [-6.29, -2.18, 37.92], [-7.51, 3.81, 35.84], [-5.07, -0.47, 35.87], [-3.85, -1.32, 33.77], [-6.29, -2.18, 33.75], [-7.49, 3.8, 31.64], [-5.06, -0.48, 31.65], [-3.85, -1.31, 29.49], [-6.26, -2.2, 29.6], [-7.54, 3.73, 27.25], [-5.1, -0.49, 27.42], [-1.42, 2.09, 37.95], [-3.86, 1.24, 37.92], [-2.64, 0.39, 35.84], [-2.64, 2.95, 35.87], [-1.42, 2.1, 33.77], [-3.86, 1.24, 33.75], [-2.64, 0.38, 31.64], [-2.64, 2.95, 31.65], [-1.42, 2.1, 29.56], [-3.86, 1.25, 29.52], [-2.66, 0.42, 27.43], [-2.66, 2.94, 27.55], [-8.73, -3.04, 37.95], [-11.17, -3.89, 37.92], [-9.95, -4.74, 35.84], [-9.95, -2.18, 35.87], [-8.73, -3.03, 33.77], [-11.17, -3.89, 33.75], [-9.95, -4.73, 31.65], [-9.96, -2.16, 31.67], [-8.74, -3.01, 29.6], [-11.18, -3.88, 29.54], [-9.82, -4.66, 27.37], [-9.99, -2.17, 27.42], [-6.29, 0.38, 37.95], [-8.73, -0.47, 37.92], [-7.51, -1.32, 35.84], [-7.51, 1.24, 35.87], [-6.29, 0.39, 33.77], [-8.73, -0.47, 33.75], [-7.51, -1.32, 31.66], [-7.5, 1.23, 31.68], [-6.28, 0.36, 29.57], [-8.75, -0.46, 29.58], [-7.52, -1.42, 27.6], [-7.51, 1.21, 27.57]], "largest_force_eV_per_A": 0.07}, "notes_on_the_results": {"warnings": ["The slab of SiO₂ carries a field, by which its levels are put 0.86 eV higher at the interface than in its middle. The values are less sure for that.", "Alone, the slab of SiO₂ has states deep in its gap, as a face that isn't fully reconstructed does. Its bare levels, the dipole and the work may therefore be far from a real surface's, and so may the line-up where the crystals hardly bond.", "Alone, the slab of SiO₂ has rearranged, moving an atom of O by 1.9 Å. Its bare levels are that slab's, and the work is measured against it.", "The method joins the film to the table's slab again only where under 0.5 J/m² of work is left, so this joined cell is the search's own, and may not be the lowest. A lower one would have a higher work, and could have another line-up and dipole.", "The comparison with measurements had each search's own bare slabs and joined cell, so it doesn't test a work that is found this way."]}, "run_times": ["structure search with the learned potential PET-MAD and D3 (258 atoms): 1,274 s on 16 vCPUs (AMD EPYC).", "r²SCAN+rVV10 potentials and edges of a bulk crystal in our DFT code (9 atoms): 8 s on 16 vCPUs (AMD EPYC).", "HSE06 band edges of a bulk crystal in our DFT code (9 atoms): 16 s on 16 vCPUs (AMD EPYC).", "r²SCAN+rVV10 relaxation of a slab in our DFT code, 3 runs (96 to 258 atoms): 86 to 763 s each on 16 vCPUs (AMD EPYC).", "r²SCAN+rVV10 single point of a slab in our DFT code (258 atoms): 418 s on 60 vCPUs (AMD EPYC).", "r²SCAN+rVV10 single point of a slab in our DFT code, 2 runs (96 to 162 atoms): 89 to 122 s each on 16 vCPUs (AMD EPYC).", "r²SCAN+rVV10 single point of the table's slab in our DFT code (162 atoms): 210 s on 16 vCPUs (Intel Xeon).", "HSE06 band edges of SiO₂, at listed points and over the zone, in our DFT code (9 atoms): 8 s on 16 vCPUs (AMD EPYC)."]}